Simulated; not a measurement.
{"material": "P4/mmm TiAl(110) on P-3m1 La₂O₂Se(01-11)", "family": "metals on semiconductors and insulators", "design": {"substrate": "La2O2Se", "film": "TiAl", "fit": 1}, "method": "One abrupt interface between two stoichiometric slabs in vacuum, at 0 K, with the film strained to the substrate. Indices are on the axes of each space group's standard setting. Each crystal was relaxed beforehand in r²SCAN+rVV10 in VASP. The learned potential PET-MAD ranked its faces and endings, and with D3 chose the arrangement, and but for magnetic metals and some other magnets set the film's thinning and inner displacements and each slab's far face, which DFT holds as they are. r²SCAN+rVV10 in our DFT code (PAW, 480 eV, dipole correction) relaxed up to 6 Å on each side of the interface, and the same atoms of each slab alone, for up to three pairs of endings. The values are those of the pair with the highest work of separation less the cost of its two cuts, which is the potential's less what the bare slabs gain in DFT. Band edges are those of the unstrained bulk crystals in HSE06, plus any spin–orbit shift from r²SCAN in VASP, lined up by the atoms' potentials in each slab's middle, and followed to the interface along any field there.", "check_against_measurements": {"summary": "The barriers were compared with published measurements on 249 pairs, whatever face was measured and with a pair's two barriers related by its measured gap, and were 0.45 eV off for electrons and 0.53 for holes (root mean square), with the largest misses on wide gaps. Their differences between two substrates under one metal beat predicting none, though for electrons only narrowly without the gaps of over 5 eV, but those between two metals on one substrate didn't: they were 0.44 eV off against 0.38, though 70% of those measured at 0.2 eV or more had the right sign. The works were compared with those of 62 pairs, mostly from liquid drops on ceramics or glass and then raised by 28% (the median by which the solid metals' calculated surface energies exceed their liquids' measured surface tensions), and were 0.76 J/m² too high on average, most of all on nitrides, SiC and diamond, and their differences were worse than predicting none (1.04 against 0.54 J/m²). The dipole is unchecked. Where two metals' barriers were calculated to differ by 0.65 eV or more, the measured difference was typically a third of that, so a ranking of metals is the calculation's, and may not hold in real contacts. The 25 electron barriers that were calculated at 0.6 eV or less, with 1.5 eV or more for holes, were 0.5 eV too low on average. About a fifth of the library was added after this comparison: most of its magnets, ordered alloys and semimetals, every crystal of over 24 atoms, and those with Pr, Nd or a noble gas. Eleven electron barriers with those metals, seven of them Cr's, were then 0.77 eV off, or 0.43 without Cr on BN, which was 2.2 eV too low. Three more were stopped unfinished.", "properties": {"electron barrier": {"bar": "missed, with an error in a change of substrate of 0.63 eV, against a bar of 0.40 and 1.31 for predicting no change", "least_change_taken_as_resolved": "0.65 eV"}, "hole barrier": {"bar": "missed, with an error in a change of substrate of 0.80 eV, against a bar of 0.40 and 1.71 for predicting no change", "least_change_taken_as_resolved": "0.8 eV"}}, "failed": {"a barrier's change between two metals on one substrate": "an error of 0.44 eV, against a bar of 0.40 and 0.38 for predicting no change", "work of separation": "an error in a change of 1.04 J/m², against a bar of 0.45 and 0.54 for predicting no change"}}, "known_limit": "Against measurements of liquid metals on crystals with a gap, this method's works of separation did worse than predicting no change. They are those of ideal, clean faces, and can be many times the measured ones, above all on diamond, SiC and nitrides.", "warnings": ["Nothing tests how far the two crystals would react in time, or whether this interface could be grown. Other faces, endings or oxygen contents can give very different values."], "substrate": {"formula": "La2O2Se", "space_group": "P-3m1", "lattice_lengths_A": [4.074, 4.074, 7.153], "face": "(01-11)", "cells_in_the_ending": 1, "outer_planes_before_relaxing": "O, La₂Se at 0.9 Å, O at 1.8 Å", "on_the_relaxed_bare_face": "each element's outermost atom lies at a depth of 0.0 Å for O, 0.5 Å for Se and 0.5 Å for La", "hse06_gap_eV": 3.26, "r2scan_rvv10_gap_without_spin_orbit_coupling_eV": 2.71, "spin_orbit_coupling_included": true, "bare_ionisation_energy_eV": 5.08, "bare_electron_affinity_eV": 1.82}, "film": {"formula": "TiAl", "space_group": "P4/mmm", "lattice_lengths_A": [2.806, 2.806, 4.061], "face": "(110)", "cells_in_the_ending": 1, "outer_planes_before_relaxing": "TiAl, TiAl at 2.0 Å", "on_the_relaxed_bare_face": "each element's outermost atom lies at a depth of 0.0 Å for Al and 0.0 Å for Ti", "note": "The lattice lengths are the unstrained crystal's, and the bare levels the strained film's.", "bare_work_function_eV": 4.17}, "fit": "4 cells of TiAl(110) on 2 of La₂O₂Se(01-11), with [001] along [2-1-10], in 65.0 Å² and 108 atoms; the film is strained by +0.5% and +0.3% in the plane and −0.4% along its normal", "values": {"electron_barrier_eV": 0.87, "hole_barrier_eV": 2.39, "work_of_separation_J_per_m2": 1.42, "shortest_distance_across_A": 1.95, "interface_dipole_eV": 1.48}, "standard_errors": {}, "definitions": {"electron_barrier_eV": "The substrate's conduction edge less the Fermi level.", "hole_barrier_eV": "The Fermi level less the substrate's valence edge.", "work_of_separation_J_per_m2": "The energy to part the interface into two relaxed slabs, with the film still strained.", "shortest_distance_across_A": "The shortest distance between an atom of the substrate and one of the film.", "interface_dipole_eV": "How far joining raises the film's levels against the substrate's, from where a common vacuum level puts them."}, "search": ["the learned potential PET-MAD, with D3's dispersion, relaxed 32 placings, and has a work of separation of 1.59 J/m² for this one", "La₂O₂Se ends, before relaxing and in one cell of its face, in O, La₂Se at 0.9 Å, O at 1.8 Å", "TiAl ends, before relaxing and in one cell of its face, in TiAl, TiAl at 2.0 Å", "TiAl's (110) is (100) on the fcc-like axes that are often used for it"], "other_endings": [], "bonding": "shortest distance across 1.95 Å (Ti–O, the film's atom first); contacts within 1.17 times their covalent radii and 0.7 Å of both atoms' shortest: Ti–O 3.1 per nm² at 1.95 Å, Ti–Se 3.1 per nm² at 2.78 Å, Al–La 6.2 per nm² at 3.21–3.39 Å", "structure": {"cell_A": [[4.074, 0.0, 0.0], [0.0, 15.951, 0.0], [0.0, 0.0, 43.2]], "symbols": "O La Se La O O La Se La O O La Se La O O La Se La O O La Se La O O La Se La O O La Se La O O La Se La O O La Se La O O La Se La O O La Se La O O La Se La O Ti Al Ti Al Ti Al Ti Al Ti Al Ti Al Ti Al Ti Al Ti Al Ti Al Ti Al Ti Al Ti Al Ti Al Ti Al Ti Al Ti Al Ti Al Ti Al Ti Al Ti Al Ti Al Ti Al Ti Al", "substrate_atoms": 60, "positions_from_the_learned_potential_A": [[4.07, 3.3, 7.0], [2.03, 2.24, 7.53], [2.03, 7.75, 7.49], [4.07, 5.4, 7.91], [2.04, 4.38, 8.68], [2.04, 1.72, 9.87], [4.07, 0.64, 10.62], [4.07, 6.25, 10.82], [2.04, 3.86, 10.99], [0.0, 2.79, 11.71], [4.07, 0.16, 13.04], [0.0, 7.05, 13.81], [2.04, 4.68, 13.96], [4.07, 2.31, 14.1], [2.04, 1.23, 14.87], [4.07, 6.58, 16.2], [2.04, 5.49, 16.98], [0.0, 3.12, 17.12], [2.04, 0.75, 17.26], [2.04, 7.64, 18.04], [2.1, 5.03, 19.37], [0.06, 3.95, 20.08], [2.04, 1.58, 20.31], [2.12, 7.2, 20.39], [0.1, 6.13, 21.16], [0.2, 3.47, 22.47], [2.17, 2.43, 23.24], [3.76, 15.92, 23.62], [0.36, 5.64, 23.48], [2.49, 4.57, 24.34], [2.03, 11.28, 7.0], [4.07, 10.21, 7.53], [4.07, 15.73, 7.49], [2.03, 13.38, 7.91], [4.07, 12.36, 8.68], [4.07, 9.69, 9.87], [2.03, 8.61, 10.62], [2.03, 14.23, 10.82], [4.07, 11.84, 10.99], [2.04, 10.76, 11.71], [2.04, 8.14, 13.04], [2.04, 15.03, 13.81], [0.0, 12.66, 13.96], [2.04, 10.29, 14.1], [0.0, 9.2, 14.87], [2.04, 14.55, 16.2], [0.0, 13.47, 16.98], [2.04, 11.1, 17.12], [4.07, 8.73, 17.26], [0.0, 15.62, 18.04], [4.01, 13.01, 19.37], [1.97, 11.93, 20.08], [0.0, 9.55, 20.31], [4.0, 15.17, 20.39], [1.94, 14.1, 21.16], [1.84, 11.44, 22.48], [3.95, 10.4, 23.24], [2.36, 7.95, 23.62], [1.68, 13.62, 23.48], [3.63, 12.55, 24.34], [3.06, 6.31, 36.2], [1.03, 8.31, 36.2], [3.06, 4.32, 34.23], [1.03, 6.31, 34.27], [3.07, 6.31, 32.28], [1.03, 4.32, 32.28], [3.04, 4.31, 30.34], [1.0, 6.31, 30.31], [2.98, 6.32, 28.39], [0.97, 4.3, 28.32], [2.87, 4.35, 26.2], [0.9, 6.32, 26.59], [3.06, 10.3, 36.2], [1.03, 12.29, 36.2], [3.06, 8.31, 34.23], [1.03, 10.3, 34.27], [3.07, 10.3, 32.28], [1.03, 8.31, 32.28], [3.05, 8.31, 30.34], [1.03, 10.3, 30.31], [3.08, 10.29, 28.35], [0.99, 8.33, 28.32], [2.97, 8.27, 26.25], [1.07, 10.29, 26.45], [3.06, 14.28, 36.2], [1.03, 0.33, 36.2], [3.06, 12.29, 34.23], [1.03, 14.29, 34.27], [3.07, 14.29, 32.28], [1.03, 12.29, 32.28], [3.09, 12.29, 30.34], [1.06, 14.29, 30.31], [3.15, 14.3, 28.39], [1.09, 12.27, 28.32], [3.26, 12.33, 26.2], [1.16, 14.3, 26.59], [3.06, 2.32, 36.2], [1.03, 4.32, 36.2], [3.06, 0.33, 34.23], [1.03, 2.32, 34.27], [3.07, 2.32, 32.28], [1.03, 0.33, 32.28], [3.08, 0.34, 30.34], [1.02, 2.32, 30.31], [3.05, 2.31, 28.36], [1.06, 0.35, 28.32], [3.15, 0.3, 26.25], [0.99, 2.31, 26.45]], "relaxed_positions_A": [[4.07, 3.3, 7.0], [2.03, 2.24, 7.53], [2.03, 7.75, 7.49], [4.07, 5.4, 7.91], [2.04, 4.38, 8.68], [2.04, 1.72, 9.87], [4.07, 0.64, 10.62], [4.07, 6.25, 10.82], [2.04, 3.86, 10.99], [0.0, 2.79, 11.71], [4.07, 0.16, 13.04], [0.0, 7.05, 13.81], [2.04, 4.68, 13.96], [4.07, 2.31, 14.1], [2.04, 1.23, 14.87], [4.07, 6.58, 16.2], [2.04, 5.49, 16.98], [0.0, 3.12, 17.12], [2.04, 0.75, 17.26], [2.04, 7.64, 18.04], [2.1, 5.02, 19.35], [0.06, 3.93, 20.12], [2.05, 1.56, 20.3], [2.11, 7.18, 20.43], [0.09, 6.1, 21.16], [0.22, 3.44, 22.47], [2.17, 2.4, 23.3], [3.79, 15.9, 23.61], [0.36, 5.6, 23.53], [2.49, 4.53, 24.34], [2.03, 11.28, 7.0], [4.07, 10.21, 7.53], [4.07, 15.73, 7.49], [2.03, 13.38, 7.91], [4.07, 12.36, 8.68], [4.07, 9.69, 9.87], [2.03, 8.61, 10.62], [2.03, 14.23, 10.82], [4.07, 11.84, 10.99], [2.04, 10.76, 11.71], [2.04, 8.14, 13.04], [2.04, 15.03, 13.81], [0.0, 12.66, 13.96], [2.04, 10.29, 14.1], [0.0, 9.2, 14.87], [2.04, 14.55, 16.2], [0.0, 13.47, 16.98], [2.04, 11.1, 17.12], [4.07, 8.73, 17.26], [0.0, 15.62, 18.04], [4.01, 12.99, 19.35], [1.98, 11.91, 20.12], [-0.01, 9.53, 20.3], [4.0, 15.15, 20.43], [1.95, 14.08, 21.16], [1.83, 11.42, 22.47], [3.94, 10.37, 23.3], [2.33, 7.93, 23.61], [1.68, 13.57, 23.53], [3.63, 12.51, 24.34], [3.06, 6.31, 36.24], [1.02, 8.3, 36.24], [3.06, 4.31, 34.28], [1.02, 6.31, 34.31], [3.06, 6.31, 32.32], [1.02, 4.31, 32.32], [3.04, 4.31, 30.37], [1.0, 6.31, 30.35], [2.98, 6.31, 28.43], [0.96, 4.29, 28.35], [2.87, 4.35, 26.25], [0.9, 6.31, 26.62], [3.06, 10.29, 36.24], [1.02, 12.29, 36.24], [3.06, 8.3, 34.28], [1.02, 10.3, 34.31], [3.06, 10.3, 32.32], [1.02, 8.3, 32.32], [3.05, 8.31, 30.38], [1.03, 10.29, 30.34], [3.09, 10.29, 28.4], [0.99, 8.32, 28.34], [2.97, 8.25, 26.29], [1.08, 10.29, 26.46], [3.06, 14.28, 36.24], [1.02, 0.33, 36.24], [3.06, 12.29, 34.28], [1.02, 14.28, 34.31], [3.06, 14.28, 32.32], [1.02, 12.29, 32.32], [3.08, 12.28, 30.37], [1.05, 14.28, 30.35], [3.14, 14.29, 28.43], [1.09, 12.27, 28.35], [3.26, 12.32, 26.25], [1.15, 14.29, 26.62], [3.06, 2.32, 36.24], [1.02, 4.31, 36.24], [3.06, 0.33, 34.28], [1.02, 2.32, 34.31], [3.06, 2.32, 32.32], [1.02, 0.33, 32.32], [3.07, 0.33, 30.38], [1.01, 2.32, 30.34], [3.04, 2.31, 28.4], [1.06, 0.35, 28.34], [3.15, 0.28, 26.29], [0.97, 2.32, 26.46]], "largest_force_eV_per_A": 0.014}, "run_times": ["structure search with the learned potential PET-MAD and D3 (108 atoms): 151 s on 16 vCPUs (AMD EPYC).", "r²SCAN+rVV10 potentials and edges of a bulk crystal in our DFT code (5 atoms): 5 s on 16 vCPUs (AMD EPYC).", "HSE06 band edges of a bulk crystal in our DFT code (5 atoms): 7 s on 16 vCPUs (AMD EPYC).", "r²SCAN+rVV10 relaxation of a slab in our DFT code, 3 runs (48 to 108 atoms): 51 to 408 s each on 16 vCPUs (Intel Xeon).", "r²SCAN+rVV10 single point of a slab in our DFT code, 3 runs (48 to 108 atoms): 41 to 309 s each on 16 vCPUs (Intel Xeon)."]}